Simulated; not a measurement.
{"title": "Cl dissolved in CsCl-type RuSi, between its sites and at its vacancies", "series": ["Cl in silicides, at vacancies", "Cl in silicides, between the sites", "Light impurities in CsCl-type RuSi, at Ru vacancies", "Light impurities in CsCl-type RuSi, at Si vacancies", "Light impurities in CsCl-type RuSi, between the sites"], "method": "Plane-wave PAW DFT in VASP 6.6.1, in a neutral periodic cell of the ideal crystal, of fixed size, with no spin–orbit coupling. The supercells have no spin, though PBEsol tested the guest's main structures for a moment. The learned potentials PET-OMat-S 1.0 and PET-MAD-S 1.6 proposed structures and shaped the optimiser's steps, and give none of the values. r²SCAN relaxed them with quicker settings: a coarse 2×2×2 k-mesh, a smearing of 0.2 eV, a cutoff of 400 eV, and softer PAW datasets, some with fewer semicore shells. Those also gave the guest's force constants, by central differences with the host held still. Its final energies are single points at 500 eV, with the recommended or harder datasets, on a 5×5×5 mesh in the coarse mesh's density (Harris's energy), extrapolated from a smearing of 0.1 eV to none. For those each structure was given any symmetry that it had within 0.1 Å, and stretched to those datasets' lattice, which was relaxed at 800 eV. r²SCAN+rVV10, PBEsol and RPBE gave single points at those structures on the coarse mesh, stretched to each one's own lattice (for r²SCAN+rVV10 only to first order, by the pressure), and take r²SCAN's correction for the mesh and its force constants. Each relaxed its own gases and elements.", "search": "Each potential relaxed the guest from starts all over the crystal and within 2.8 Å of each vacancy, and shook the lowest forms. Forms with a neighbour of another element in the vacancy, and the guest at that neighbour's site, were also sought. r²SCAN screened the unlike low ones by single points, and relaxed the likeliest. A lower form can be missed, and the guest meets no other defect or guest. Twenty random cases were searched again, harder and from another seed but with the same potentials. They gave no lower interstitial, and one trap that was 0.04 eV lower. ", "definitions": "A solution energy is that of putting one guest atom in the crystal, in the lowest form found, and is positive where that costs energy. It's static unless it has the zero-point energies, of the guest and the gas alone. At a vacancy the guest may take the empty site or lie beside it, and the removed atom joins its own pure element (hexagonal close-packed Ru; diamond-cubic Si), so those energies are lower in a crystal that is poor in that element, and the sites are not for one equilibrium. A binding energy is that gained when an interstitial guest meets a vacancy that is already there. A solubility is the guests per host atom in equilibrium with 1 bar of each named gas, for an ideal gas and guests that don't meet. Above about −2 it only says how far the guest's activity must fall for the solution to be dilute, and any compound that the guest forms with the host would cap it. Values at a temperature count the guest's own harmonic vibrations and its equivalent places, but not the host's vibrations, expansion, melting or changes of phase, which can be worth a decade or two. A relaxation volume is the defect's swelling of the crystal at a fixed shape: the rise in the cell's pressure times its volume, over the bulk modulus for an even scaling of the perfect crystal. A free crystal's can differ much where the crystal is anisotropic or its atoms shift under pressure, and a small one even in sign. The strain energy is roughly what the even swelling would release, and hasn't been taken off.", "known_errors": "We found no sound measurement for this sort of guest and host, so these values are unchecked. In tests, a still finer mesh moved solution and binding energies by up to 0.07 eV (6%) in eight cases, harder datasets at 600 eV by up to 0.04 eV (1%) in six, and a self-consistent density moved five solution energies by up to 0.03 eV (1%). Seventeen metals' vacancies were within 3% of a second program's. The fine mesh's own correction can be 0.6 eV (20 to 60%), so the other methods, which borrow it, aren't wholly independent. The cell's size wasn't tested. Relaxation volumes come from the coarse mesh, and were up to 12% off for five interstitials, and probably about 20% for copper's vacancy, though one doubtful test gave 50%.", "doubts": ["Some of these results are doubtful; see the notes after them."], "host": {"name": "CsCl-type RuSi", "structure": "CsCl type", "space_group": "Pm-3m (221)", "r²SCAN lattice constants, Å": [2.916, 2.916, 2.916], "r²SCAN bulk modulus, under a uniform stretch with no relaxation, GPa": 280, "supercell": "108 sites, about 12 Å or more from their images", "formation energy, eV per atom": {"r²SCAN": -0.64, "r²SCAN+rVV10": -0.66, "PBEsol": -0.72, "RPBE": -0.61}, "r²SCAN mean Bader charges, e": {"Ru": -0.78, "Si": 0.78}}, "forms": {"as an interstitial": {"solution energy, eV": {"from Cl₂ gas": {"static": {"r²SCAN": 8.85, "r²SCAN+rVV10": 8.8, "PBEsol": 8.45, "RPBE": 8.58}, "with zero-point energies": {"r²SCAN": 8.89, "r²SCAN+rVV10": 8.84, "PBEsol": 8.49, "RPBE": 8.62}}, "from HCl, leaving H₂": {"static": {"r²SCAN": 9.83, "r²SCAN+rVV10": 9.77, "PBEsol": 9.39, "RPBE": 9.49}, "with zero-point energies": {"r²SCAN": 9.83, "r²SCAN+rVV10": 9.78, "PBEsol": 9.4, "RPBE": 9.5}}}, "agreement": "r²SCAN, r²SCAN+rVV10, PBEsol and RPBE put the static solution energy from Cl₂ gas from 8.45 to 8.85 eV, a spread of 5% of r²SCAN's value.", "log₁₀ of the solubility in this form": {"under Cl₂": {"100 °C": {"r²SCAN": -124.6, "r²SCAN+rVV10": -124.0, "PBEsol": -119.2, "RPBE": -121.0}, "400 °C": {"r²SCAN": -71.1, "r²SCAN+rVV10": -70.8, "PBEsol": -68.1, "RPBE": -69.1}, "800 °C": {"r²SCAN": -46.3, "r²SCAN+rVV10": -46.0, "PBEsol": -44.4, "RPBE": -45.0}}, "under HCl and H₂": {"100 °C": {"r²SCAN": -137.9, "r²SCAN+rVV10": -137.2, "PBEsol": -132.0, "RPBE": -133.4}, "400 °C": {"r²SCAN": -78.7, "r²SCAN+rVV10": -78.3, "PBEsol": -75.4, "RPBE": -76.2}, "800 °C": {"r²SCAN": -51.1, "r²SCAN+rVV10": -50.9, "PBEsol": -49.1, "RPBE": -49.6}}}, "r²SCAN's lowest form": {"form": "The guest lies 1.46 Å from the nearest site, which is one of Si.", "guest's nearest atoms' distances, Å": {"Si": [2.11, 2.11], "Ru": [2.39, 2.39, 2.39, 2.39]}, "guest's Bader charge, e": -1.05, "guest's Bader volume, Å³": 13.6, "quanta of the guest's vibrations, meV": [34, 34, 46], "relaxation volume, Å³": 28.5, "strain energy of the fixed cell, eV": 0.53, "atoms around the guest (x y z from it, Å)": "Si 0.00 2.11 0.00; Si 0.00 -2.11 0.00; Ru -1.69 0.00 1.69; Ru 1.69 0.00 -1.69; Ru -1.69 0.00 -1.69; Ru 1.69 0.00 1.69; Si 0.00 -1.40 2.94; Si -2.94 -1.40 0.00; Si 0.00 1.40 -2.94; Si 2.94 1.40 0.00; Si 0.00 -1.40 -2.94; Si 2.94 -1.40 0.00; Si 0.00 1.40 2.94; Si -2.94 1.40 0.00"}}, "at the Ru vacancy": {"lone vacancy's formation energy, eV": {"r²SCAN": 1.98, "r²SCAN+rVV10": 2.07, "PBEsol": 2.04, "RPBE": 1.89}, "solution energy, with the making of the vacancy, eV": {"from Cl₂ gas": {"static": {"r²SCAN": 6.37, "r²SCAN+rVV10": 6.24, "PBEsol": 5.67, "RPBE": 6.1}, "with zero-point energies": {"r²SCAN": 6.39, "r²SCAN+rVV10": 6.26, "PBEsol": 5.69, "RPBE": 6.13}}, "from HCl, leaving H₂": {"static": {"r²SCAN": 7.34, "r²SCAN+rVV10": 7.2, "PBEsol": 6.6, "RPBE": 7.01}, "with zero-point energies": {"r²SCAN": 7.34, "r²SCAN+rVV10": 7.2, "PBEsol": 6.6, "RPBE": 7.01}}}, "binding energy, eV": {"static": {"r²SCAN": 4.47, "r²SCAN+rVV10": 4.63, "PBEsol": 4.83, "RPBE": 4.37}, "with zero-point energies": {"r²SCAN": 4.48, "r²SCAN+rVV10": 4.65, "PBEsol": 4.84, "RPBE": 4.38}}, "agreement": "r²SCAN, r²SCAN+rVV10, PBEsol and RPBE put the static binding energy from 4.37 to 4.83 eV, a spread of 10% of r²SCAN's value.", "log₁₀ of the vacancies per host atom that would trap half of the guests": {"100 °C": {"r²SCAN": -61.9, "r²SCAN+rVV10": -64.2, "PBEsol": -66.8, "RPBE": -60.6}, "400 °C": {"r²SCAN": -35.0, "r²SCAN+rVV10": -36.3, "PBEsol": -37.7, "RPBE": -34.3}, "800 °C": {"r²SCAN": -22.5, "r²SCAN+rVV10": -23.3, "PBEsol": -24.2, "RPBE": -22.1}}, "in r²SCAN": {"form": "The guest lies 0.72 Å from the nearest site, which is one of Ru. Site with no atom of its own within 0.7 Å: Ru (0.7 Å from the guest).", "guest's nearest atoms' distances, Å": {"Si": [2.23, 2.23, 2.62, 2.62, 2.82, 2.82], "Ru": [2.44, 2.76]}, "guest's Bader charge, e": -0.96, "guest's Bader volume, Å³": 14.7, "quanta of the guest's vibrations, meV": [23, 29, 36], "relaxation volume, Å³": 9.7, "strain energy of the fixed cell, eV": 0.06, "atoms around the guest (x y z from it, Å)": "Si -1.21 -1.63 -0.92; Si -1.21 1.63 -0.92; Ru 0.39 0.00 -2.41; Si 1.94 1.55 -0.84; Si 1.94 -1.55 -0.84; Ru -2.67 0.00 0.68; Si -1.09 1.49 2.13; Si -1.09 -1.49 2.13; Si 1.77 -1.40 2.02; Si 1.77 1.40 2.02; Ru 0.40 -2.99 0.65; Ru 0.40 2.99 0.65; Ru 3.32 0.00 0.63; Ru -2.56 0.00 -2.31"}}, "at the Si vacancy": {"lone vacancy's formation energy, eV": {"r²SCAN": 0.21, "r²SCAN+rVV10": 0.39, "PBEsol": 0.89, "RPBE": 0.44}, "solution energy, with the making of the vacancy, eV": {"from Cl₂ gas": {"static": {"r²SCAN": 4.15, "r²SCAN+rVV10": 4.05, "PBEsol": 3.9, "RPBE": 4.17}, "with zero-point energies": {"r²SCAN": 4.17, "r²SCAN+rVV10": 4.07, "PBEsol": 3.92, "RPBE": 4.19}}, "from HCl, leaving H₂": {"static": {"r²SCAN": 5.13, "r²SCAN+rVV10": 5.01, "PBEsol": 4.83, "RPBE": 5.08}, "with zero-point energies": {"r²SCAN": 5.12, "r²SCAN+rVV10": 5.0, "PBEsol": 4.82, "RPBE": 5.07}}}, "binding energy, eV": {"static": {"r²SCAN": 4.91, "r²SCAN+rVV10": 5.15, "PBEsol": 5.45, "RPBE": 4.85}, "with zero-point energies": {"r²SCAN": 4.93, "r²SCAN+rVV10": 5.17, "PBEsol": 5.46, "RPBE": 4.87}}, "agreement": "r²SCAN, r²SCAN+rVV10, PBEsol and RPBE put the static binding energy from 4.85 to 5.45 eV, a spread of 12% of r²SCAN's value.", "log₁₀ of the vacancies per host atom that would trap half of the guests": {"100 °C": {"r²SCAN": -66.7, "r²SCAN+rVV10": -69.9, "PBEsol": -73.9, "RPBE": -65.9}, "400 °C": {"r²SCAN": -37.1, "r²SCAN+rVV10": -38.8, "PBEsol": -41.1, "RPBE": -36.6}, "800 °C": {"r²SCAN": -23.4, "r²SCAN+rVV10": -24.5, "PBEsol": -25.9, "RPBE": -23.1}}, "in r²SCAN": {"form": "The guest is on a site of Si, 0.0 Å from its centre.", "guest's nearest atoms' distances, Å": {"Ru": [2.63, 2.63, 2.63, 2.63, 2.63, 2.63, 2.63, 2.63], "Si": [2.95, 2.95, 2.95, 2.95, 2.95, 2.95]}, "guest's Bader charge, e": -0.55, "guest's Bader volume, Å³": 13.3, "quanta of the guest's vibrations, meV": [26, 26, 26], "relaxation volume, Å³": 7.2, "strain energy of the fixed cell, eV": 0.03, "atoms around the guest (x y z from it, Å)": "Ru 1.52 -1.52 -1.52; Ru -1.52 1.52 -1.52; Ru 1.52 1.52 1.52; Ru -1.52 -1.52 -1.52; Ru 1.52 -1.52 1.52; Ru -1.52 1.52 1.52; Ru -1.52 -1.52 1.52; Ru 1.52 1.52 -1.52; Si 0.00 -2.95 0.00; Si 0.00 0.00 2.95; Si -2.95 0.00 0.00; Si 0.00 0.00 -2.95; Si 2.95 0.00 0.00; Si 0.00 2.95 0.00"}}}, "notes_on_the_results": {"doubts": ["The fixed cell holds 0.53 eV of strain with the lowest interstitial, and in a larger one its energy would probably be lower by half of that or more."]}, "run_times": ["a perfect crystal, relaxed in r²SCAN in VASP, 4 runs (2 atoms): 43 to 171 s each on 32 vCPUs (AMD EPYC, Intel Xeon).", "a perfect crystal, relaxed in PBEsol in VASP, 3 runs (2 atoms): 35 to 61 s each on 32 vCPUs (AMD EPYC, Intel Xeon).", "a perfect crystal, relaxed in RPBE in VASP, 3 runs (2 atoms): 33 to 104 s each on 32 vCPUs (AMD EPYC, Intel Xeon).", "a perfect crystal, relaxed in r²SCAN+rVV10 in VASP, 3 runs (2 atoms): 77 to 169 s each on 32 vCPUs (AMD EPYC, Intel Xeon).", "a reference gas, relaxed in r²SCAN in VASP, with its vibrations, 3 runs (2 atoms): 197 to 272 s each on 16 vCPUs (AMD EPYC).", "a reference gas, relaxed in PBEsol in VASP, with its vibrations, 3 runs (2 atoms): 118 to 195 s each on 16 vCPUs (AMD EPYC).", "a reference gas, relaxed in RPBE in VASP, with its vibrations, 3 runs (2 atoms): 90 to 118 s each on 16 vCPUs (AMD EPYC).", "a reference gas, relaxed in r²SCAN+rVV10 in VASP, with its vibrations, 3 runs (2 atoms): 550 to 918 s each on 16 vCPUs (AMD EPYC).", "single points in r²SCAN and r²SCAN+rVV10 in VASP, with Bader charges by critic2, and r²SCAN's levels on the fine mesh, 7 runs (107 to 109 atoms): 1,848 to 3,813 s each on 32 vCPUs (AMD EPYC, Intel Xeon).", "a PBEsol single point in VASP, on the coarse mesh, 7 runs (107 to 109 atoms): 446 to 791 s each on 16 vCPUs (AMD EPYC, Intel Xeon).", "a RPBE single point in VASP, on the coarse mesh, 7 runs (107 to 109 atoms): 559 to 1,094 s each on 16 vCPUs (AMD EPYC, Intel Xeon).", "a search for forms and paths with the learned potential PET-OMat-S 1.0, which only proposes structures (109 atoms): 229 s on 8 vCPUs (Intel Xeon).", "a search for forms and paths with the learned potential PET-MAD-S 1.6, which only proposes structures (109 atoms): 791 s on 8 vCPUs (AMD EPYC).", "the choice of the next runs, with any further paths from the learned potential PET-OMat-S 1.0, 3 runs: 2 to 3 s each on 4 vCPUs (AMD EPYC, Intel Xeon).", "a r²SCAN single point in VASP, to screen a proposed structure, 6 runs (107 to 109 atoms): 350 to 771 s each on 16 vCPUs (AMD EPYC, Intel Xeon).", "a r²SCAN relaxation in VASP, with the guest's force constants, 4 runs (108 to 109 atoms): 1,448 to 2,132 s each on 32 vCPUs (AMD EPYC).", "a r²SCAN search for a saddle in VASP, with the guest's force constants and a descent to its ends (109 atoms): 3,369 s on 32 vCPUs (Intel Xeon).", "PBEsol single points in VASP, with and without spin, 4 runs (108 to 109 atoms): 1,195 to 1,556 s each on 16 vCPUs (AMD EPYC, Intel Xeon).", "a search for single sites' forms with the learned potential PET-MAD-S 1.6, which only proposes structures, 2 runs (107 atoms): 390 to 628 s each on 4 vCPUs (AMD EPYC).", "a search for single sites' forms with the learned potential PET-OMat-S 1.0, which only proposes structures, 2 runs (107 atoms): 212 to 390 s each on 4 vCPUs (AMD EPYC).", "a r²SCAN relaxation in VASP, 2 runs (107 atoms): 842 to 882 s each on 32 vCPUs (AMD EPYC).", "a search for the guest's forms at a vacancy with the learned potential PET-OMat-S 1.0, which only proposes structures, 4 runs (108 atoms): 96 to 158 s each on 8 vCPUs (AMD EPYC).", "a search for the guest's forms at a vacancy with the learned potential PET-MAD-S 1.6, which only proposes structures, 2 runs (108 atoms): 139 to 250 s each on 8 vCPUs (AMD EPYC, Intel Xeon)."]}